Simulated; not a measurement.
{"formula": "TaS4", "space_group": "C2/c", "property": "band gap", "method": {"name": "HSE06, without phonons or spin–orbit coupling, but for the values that name the coupling", "program": "dft", "known_error": "In our tests on 150 semiconductors to which it gave 1 to 4 eV, HSE06 missed the measured gap by 0.3 eV on average, and was up to about 1 eV too narrow in ionic ones."}, "notes": ["The change that spin–orbit coupling makes to the gap is from HSE06 made self-consistent with it.", "Coordinates of k are in the reciprocal axes of the conventional cell."], "caution": "The crystal's structure or ground state is in some doubt; see the notes after the results.", "structure": {"cell": {"a": 13.275, "b": 10.452, "c": 7.011, "beta": 113.38}, "sites": [["Ta", "8f", 0.1327, 0.2486, 0.3824], ["S", "8f", 0.0094, 0.3474, 0.0191], ["S", "8f", 0.0291, 0.1504, 0.037], ["S", "8f", 0.228, 0.1907, 0.7578], ["S", "8f", 0.2476, 0.0594, 0.5538]], "relaxed_in": "r²SCAN+rVV10", "starting_structure": "a guess, made by putting other elements into another crystal's structure, and relaxing or resizing it with learned potentials"}, "values": {"band_gap_eV": 1.29, "gap_type": "indirect", "valence_top_at": "zone-boundary point k = (0.5, 0.5, −0.5)", "conduction_bottom_at": "zone-boundary point k = (1, 0, 0)", "least_direct_gap_eV": 1.4, "least_direct_gap_at": "zone-boundary point k = (1, 0, 0)", "band_gap_with_spin_orbit_eV": 1.29, "least_direct_gap_with_spin_orbit_eV": 1.4}, "ground_state": {"method": "r²SCAN+rVV10", "program": "dft", "energy_above_hull_meV_per_atom": 67, "band_gap_eV": 0.65, "band_gap_with_spin_orbit_eV": 0.64, "magnetic_order": "none"}, "notes_on_the_results": {"notes": ["The remaining notes are on the crystal's structure and ground state.", "Learned potentials relaxed some other structures of this formula and put them higher, and DFT didn't calculate them, so one may still be lower."]}, "run_times": {"this_property": ["HSE06 single point with band energies (20 atoms, 36 k-points, bands at 5 k-points): 28 s on 32 vCPUs (AMD EPYC).", "HSE06 single point with band energies (20 atoms, 12 k-points, bands at 1 k-point): 24 s on 16 vCPUs (AMD EPYC).", "HSE06+SOC single point with band energies (20 atoms, 12 k-points, bands at 1 k-point): 96 s on 32 vCPUs (AMD EPYC).", "Together these used 73 vCPU-minutes."]}}